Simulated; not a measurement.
{"title": "Diffusion of Cd through TiN, as an interstitial", "series": ["Cd in conducting nitrides, between the sites", "Guests in TiN, between the sites"], "method": "Plane-wave PAW DFT in our DFT code, in a neutral periodic cell of the ideal crystal, of fixed size, at 0 K, with no zero-point energy or spin–orbit coupling. The learned potential PET-OMat-S 1.0 proposed starting structures, and gives none of the values. r²SCAN relaxed them with quicker settings: a 2×2×2 k-mesh, a smearing of 0.2 eV, coarser grids, larger cores for a host's late metals, and plane waves that fade out around 390 eV. r²SCAN's energies are single points at those structures, on a 6×6×6 mesh (interpolated from a coarser one) with that cutoff at 510 eV and a search for lower electronic and magnetic states, and are extrapolated from a smearing of 0.1 eV to none. PBEsol, RPBE and optB86b-vdW gave single points on the coarse mesh, with spin only where r²SCAN has moments and with those structures stretched to each one's own lattice, and take r²SCAN's correction for the mesh.", "search": "The potential found 12 forms and tried 67 paths between them. r²SCAN then made 16 relaxations, screened the saddles that could matter by single points, and made 5 climbing-image elastic bands, from bent starts. No saddle's vibrations were calculated. The search lets the guest push out a host atom that stays near, but adds no other defect to the ideal crystal. This is diffusion through the perfect lattice, while in a real film grain boundaries are often much faster.", "definitions": "The migration barrier is the highest saddle of the lowest path found on which the guest can travel without end, over the defect's lowest form. The highest saddle over the guest's own element is the solution energy plus the barrier. The guest comes from hexagonal close-packed Cd. A relaxation volume is by how much the defect would swell a free crystal, and directions are on the conventional cell's three axes.", "known_errors": "Interstitials' barriers in compounds haven't been checked against measurements. In tests, a final mesh 1.6 times as dense moved 9 barriers by 0.01 eV on average (0.4% of their size, and 0.03 eV at most), and 21 vacancies' formation energies by 0.03 eV on average (1.4% of their size, and 0.13 eV at most). Cells of twice the size moved 14 barriers by 0.09 eV on average (3.0% of their size, and 0.39 eV at most), and 12 vacancies' formation energies by 0.07 eV on average (2.3% of their size, and 0.29 eV at most). VASP in our DFT code's place moved 7 barriers by 0.01 eV on average (0.3% of their size, and 0.02 eV at most), and 4 vacancies' formation energies by 0.01 eV on average (0.3% of their size, and 0.02 eV at most). The search can miss a lower path or form. Of 53 routes that a test searched again, twice as hard and with other potentials, 4 ended with a saddle or a resting form over 0.1 eV lower, and 2 with one that much higher, by up to 23% of the barrier. ", "host": {"name": "TiN", "structure": "rock salt", "space_group": "Fm-3m (225)", "r²SCAN lattice constants, Å": [4.232, 4.232, 4.232], "r²SCAN bulk modulus, GPa": 296, "supercell": "128 sites, at least 11.97 Å from their images", "formation energy, eV per atom": {"r²SCAN": -1.95, "PBEsol": -1.93, "RPBE": -1.52, "optB86b-vdW": -1.94}, "r²SCAN mean Bader charges, e": {"Ti": 1.83, "N": -1.83}, "r²SCAN chemical potentials, in eV from the pure elements'": {"Ti-rich (where N vacancies cost nothing)": {"Ti": -0.89, "N": -3.01}, "N-rich (where Ti vacancies cost nothing)": {"Ti": -3.11, "N": -0.8}}}, "values": {"migration barrier, eV": {"r²SCAN": 0.51, "PBEsol": 0.55, "RPBE": 0.5, "optB86b-vdW": 0.5}, "solution energy, eV": {"r²SCAN": 14.32, "PBEsol": 14.24, "RPBE": 13.65, "optB86b-vdW": 14.05}, "highest saddle over the guest's own element, eV": {"r²SCAN": 14.83, "PBEsol": 14.79, "RPBE": 14.16, "optB86b-vdW": 14.56}, "directions": "That barrier is for travel in all three dimensions.", "agreement": "r²SCAN, PBEsol, RPBE and optB86b-vdW put the migration barrier from 0.50 to 0.55 eV, a spread of 10% of r²SCAN's value."}, "rates": {"about": "Each is log₁₀ of a rate in s⁻¹, as ν exp(−E/kT) with that functional's energy. ν is 3.4 THz, the frequency in a sine-shaped well of the limiting hop's r²SCAN height, length and mass. That leaves out the entropy and the number of equivalent hops, which can add two or more decades, and an error of 0.1 eV is 0.75 decades at 400 °C.", "one interstitial's passages over the highest saddle": {"100 °C": {"r²SCAN": 5.7, "PBEsol": 5.1, "RPBE": 5.7, "optB86b-vdW": 5.7}, "400 °C": {"r²SCAN": 8.7, "PBEsol": 8.4, "RPBE": 8.8, "optB86b-vdW": 8.8}, "800 °C": {"r²SCAN": 10.1, "PBEsol": 9.9, "RPBE": 10.2, "optB86b-vdW": 10.2}}}, "the lowest form, in r²SCAN": {"form": "The guest is on a site of Ti, 0.64 Å from its centre. An atom of Ti (2.3 Å from the guest) lies off the sites, 1.9 Å from an atom of N.", "guest's nearest atoms' distances, Å": {"N": [2.06, 2.06, 2.06, 2.67, 2.67, 2.67], "Ti": [2.32, 2.67, 2.67, 2.67]}, "guest's Bader charge, e": 0.88, "guest's Bader volume, Å³": 11.9, "guest's moment, μB": 0.0, "relaxation volume, Å³": 28.4, "atoms around the guest (x y z from it, Å)": "N 0.41 1.97 0.41; N 0.40 -0.41 -1.98; N -1.98 -0.41 0.40; Ti 1.34 -1.34 1.34; N 2.62 -0.35 0.34; N 0.34 -0.35 2.62; Ti 0.39 1.86 -1.87; Ti -1.87 1.86 0.39; N 0.34 -2.62 0.34; Ti -1.87 -0.40 -1.87; N -1.74 1.74 -1.74; Ti 2.52 1.79 0.36; Ti 0.36 1.79 2.52; Ti 2.52 -0.37 -1.79; Ti 0.36 -2.53 -1.79; Ti -1.79 -2.53 0.36; Ti -1.80 -0.37 2.52"}, "the highest saddle, in r²SCAN": {"on a hop in which": "the guest moves 1.2 Å and an atom of Ti moves 1.19 Å", "guest's nearest atoms' distances, Å": {"N": [2.01, 2.01, 2.01, 2.4], "Ti": [2.3, 2.44, 2.45, 2.45]}, "guest's Bader charge, e": 0.74, "guest's Bader volume, Å³": 11.7, "guest's moment, μB": 0.0, "relaxation volume, Å³": 29.2, "atoms around the guest (x y z from it, Å)": "N -0.84 -1.62 -0.83; N 1.62 0.84 -0.82; N -0.83 0.84 1.63; Ti -1.33 1.33 -1.32; N 1.38 -1.38 1.39; Ti 1.62 -1.62 -0.84; Ti -0.85 -1.62 1.63; Ti 1.62 0.85 1.62; N -0.71 0.72 -3.01; N -0.71 3.02 -0.71; N -3.02 0.72 -0.71; Ti 1.44 0.74 -2.89; Ti -0.74 -1.44 -2.89; Ti 1.44 2.90 -0.73; Ti -2.90 -1.44 -0.73; Ti -0.74 2.90 1.44; Ti -2.90 0.74 1.44; N 1.41 -1.41 -2.85; N 1.40 2.86 1.41; N -2.86 -1.41 1.41"}, "path": {"about": "Energies here are r²SCAN's with the quicker settings, over form A, which is the lowest with the final ones. These hops can be repeated without end, and each round advances the guest by 1.5 Å along [1 -1 0] on average.", "forms": {"A": {"energy, eV": 0.0, "form": "The guest is on a site of Ti, 0.64 Å from its centre. An atom of Ti (2.3 Å from the guest) lies off the sites, 1.9 Å from an atom of N."}, "B": {"energy, eV": 0.03, "form": "The guest lies off the sites, 1.82 Å from the nearest."}, "C": {"energy, eV": 0.29, "form": "The guest is on a site of Ti, 0.06 Å from its centre. Empty or shared site: Ti (3.0 Å from the guest). An atom of Ti (2.7 Å from the guest) lies off the sites, 1.86 Å from an atom of N. An atom of Ti (3.6 Å from the guest) lies off the sites, 1.86 Å from an atom of N."}, "D": {"energy, eV": 0.31, "form": "The guest is on a site of Ti, 0.08 Å from its centre. Empty or shared site: Ti (2.9 Å from the guest). An atom of Ti (3.1 Å from the guest) lies off the sites, 1.91 Å from an atom of N. An atom of Ti (3.1 Å from the guest) lies off the sites, 1.91 Å from an atom of N."}}, "hops": [{"from": "A", "to": "B", "in which": "the guest moves 1.2 Å and an atom of Ti moves 1.19 Å", "top, eV": 0.56}, {"from": "B", "to": "A", "in which": "the guest moves 1.2 Å and an atom of Ti moves 1.19 Å", "top, eV": 0.56}, {"from": "A", "to": "C", "in which": "an atom of Ti moves 1.23 Å", "top, eV": 0.5}, {"from": "C", "to": "D", "in which": "an atom of Ti moves 0.62 Å and an atom of Ti moves 0.58 Å", "top, eV": 0.46}, {"from": "D", "to": "C", "in which": "an atom of Ti moves 0.62 Å and an atom of Ti moves 0.58 Å", "top, eV": 0.46}, {"from": "C", "to": "A", "in which": "an atom of Ti moves 1.23 Å", "top, eV": 0.5}]}, "run_times": ["r²SCAN relaxation of the perfect supercell, in our DFT code (128 atoms): 56 s on 16 vCPUs (AMD EPYC).", "r²SCAN single points at the full cutoff, on the fine mesh with a search for lower electronic states, and on the coarse mesh, in our DFT code (128 atoms): 344 s on 32 vCPUs (AMD EPYC).", "single points in PBEsol, RPBE, optB86b-vdW, in our DFT code (128 atoms): 128 s on 8 vCPUs (AMD EPYC).", "relaxations of a reference crystal or molecule in each functional, in our DFT code, 8 runs (2 atoms): 6 to 19 s each on 8 vCPUs (AMD EPYC).", "a search for forms and paths with the learned potential PET-OMat-S 1.0, which only proposes structures (129 atoms): 928 s on 8 vCPUs (Intel Xeon).", "a stretch of the search for the lowest path, which is many r²SCAN relaxations and elastic bands, in our DFT code (129 atoms): 212 s on one H100.", "r²SCAN single points at the full cutoff, on the fine mesh with a search for lower electronic states, and on the coarse mesh, in our DFT code, 6 runs (129 atoms): 35 to 44 s each on one H100.", "single points in PBEsol, RPBE, optB86b-vdW, in our DFT code (129 atoms): 39 s on one H100."]}